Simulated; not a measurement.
{"formula": "Ca2Mn2P2N", "space_group": "C2/m", "property": "orbital make-up of the electronic states", "method": {"name": "r²SCAN, with Löwdin's projections of the states", "program": "our DFT code", "known_error": "In our tests on 61 crystals, our DFT code and VASP agreed within 0.05 eV on a centre and 1 point on a share nine times in ten, but another choice of orbitals often changes a share by 10 to 60% of itself, and typically moves a centre by 0.1 eV, or by 0.3 for an early metal's d and 0.7 for a metal's p."}, "notes": ["Our DFT code projects the states on free atoms' orbitals, made orthogonal by Löwdin's method, and our own script averages over energy, so counts and shares are approximate.", "A shell's centre is the mean energy of the middle 80% of its filled states, over all its element's atoms, and its marks are the means around their 10% and 90% points. Its count includes its share of the bonds, so a formally empty shell has one too.", "What a shell has below the lowest energy that is counted, as in the 2s bands of N, O and F, is left out, so its count can be short.", "Energies are from the Fermi level, and states are counted down to −12 eV. A shell may have gaps between its marks, so its centre is a mean and needn't be a level. Weight in a distant band can pull a mark far out, and the centre too.", "Densities of states are of both spins, and are converged to about 5%, except beside narrow peaks and in dips. Those at the Fermi level are averaged over about 0.1 eV, so beside a steep edge they take in its tail.", "The rest of the states lies in shells that aren't named, such as most elements' outer s, or in no orbital, as between the atoms. Most metals' empty p shells aren't projected on, so their neighbours' counts and shares take in part of that weight.", "The empty d shell of Ca is projected on for the shares, and not for the counts.", "The d shell of Ca is wide enough to take in part of the neighbours' states, so its weight at the Fermi level can be too high.", "The remaining notes are on the crystal's structure and ground state.", "r²SCAN can give a metal moments that are too large, or that the real one lacks, and can choose the wrong order."], "structure": {"cell": {"a": 11.192, "b": 3.704, "c": 6.81, "beta": 122.34}, "sites": [["Ca", "4i", 0.4434, 0, 0.7042], ["Mn", "4i", 0.1859, 0, 0.0707], ["P", "4i", 0.1802, 0, 0.7128], ["N", "2a", 0, 0, 0]], "relaxed_in": "r²SCAN", "starting_structure": "a guess, made by putting other elements into a known structure and scaling its cell"}, "values": {"filled_shells": {"Mn 3d": {"electrons_per_atom": 5.6, "centre_eV": -2.84, "lower_mark_eV": -4.8, "upper_mark_eV": -0.7}, "P 3p": {"electrons_per_atom": 4.4, "centre_eV": -3.2, "lower_mark_eV": -4.9, "upper_mark_eV": -1.0}, "N 2p": {"electrons_per_atom": 4.5, "centre_eV": -3.71, "lower_mark_eV": -5.2, "upper_mark_eV": -1.3}}, "states_at_the_fermi_level_per_eV_per_atom": 0.19, "mean_states_per_eV_per_atom_in_ranges_from_the_fermi_level": {"−1.5 to 0 eV": 0.49, "−0.3 to 0 eV": 0.23, "0 to 0.3 eV": 0.21, "0 to 1.5 eV": 0.33}, "shares_at_the_fermi_level_percent": {"Mn 3d": 45, "P 3p": 32, "Ca 3d": 9, "N 2p": 7, "the rest": 7}, "states_at_the_fermi_level_per_eV_per_atom_of_its_element": {"Ca 3d": 0.059, "Mn 3d": 0.3, "P 3p": 0.21, "N 2p": 0.086}}, "ground_state": {"method": "r²SCAN", "program": "our DFT code", "energy_above_hull_meV_per_atom": 3, "magnetic_order": "antiferromagnetic"}, "notes_on_the_results": {"notes": ["Within 1.5 eV of the Fermi level the density of states, per eV and atom and averaged over about 0.1 eV, is highest (0.82) at +1.10 eV. Unaveraged, it is under 0.002, as in a gap or a very light band, from about +0.62 to +0.92 eV."]}, "run_times": {"this_property": ["Our DFT code, r²SCAN single point with density of states, 2 runs (14 atoms, 10×10×10 k-mesh, 19×19×19 k-mesh for the density of states, spin-polarised): 7.4 to 9.5 min each on 16 vCPUs (AMD EPYC).", "Of these, the runs added for the analysis of the shells (methods run: r²SCAN) used 2.0 vCPU-hours.", "Of these, the runs added for the analysis of the Fermi level (methods run: r²SCAN) used 2.5 vCPU-hours.", "A calculation may also rest on runs that weren't added for it."]}}